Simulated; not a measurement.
{"formula": "FrFe2Te3", "space_group": "Cmcm", "property": "Bader charges", "method": {"name": "r²SCAN+rVV10, with Bader's analysis of the density", "program": "our DFT code", "known_error": "In our tests on over 100 crystals, our DFT code's and VASP's mean charges of an element differed by 0.01 e in the median, and by about 0.3 e at most, in perchlorates, where our DFT code's match a calculation with all the electrons."}, "notes": ["Sites are numbered by element in the order of the structure's list, and are given only where an element's atoms differ by 0.05 e or more.", "A Bader charge is not an oxidation state: in a salt it's usually smaller, and in an alloy it also counts how the atoms share the space.", "Our own script averages the atoms' charges, and gives any maximum of the density on a bond between two like atoms of a non-metal or metalloid to those atoms.", "The values leave out spin–orbit coupling.", "The remaining notes are on the crystal's structure and ground state.", "Nearly all the compounds of Fr from which the hull is built are copies of like elements' compounds, so a missing competing phase is likelier than usual.", "r²SCAN's large moments can open a gap in a chalcogenide or pnictide of Fe, Co or Ni that is really a metal, as FeSe is, though a real gap may also be over twice as wide.", "r²SCAN+rVV10 can choose the wrong magnetic order, or give one to a crystal that really has none."], "structure": {"cell": {"a": 10.445, "b": 12.636, "c": 6.082}, "sites": [["Fr", "4c", 0, 0.1534, 0.25], ["Fe", "8e", 0.37, 0, 0], ["Te", "4c", 0, 0.63, 0.25], ["Te", "8g", 0.2344, 0.8832, 0.25]], "relaxed_in": "r²SCAN+rVV10", "starting_structure": "a guess, made by putting other elements into another crystal's structure, with its cell estimated from like compounds, by learned potentials and a fit to DFT's volumes"}, "values": {"mean_charges_e": {"Fr": 0.79, "Fe": 0.63, "Te": -0.68}, "charges_of_unlike_sites_e": {"Te1": -0.57, "Te2": -0.74}, "mean_basin_volumes_Å3": {"Fr": 42.8, "Fe": 14.4, "Te": 43.0}}, "ground_state": {"method": "r²SCAN+rVV10", "program": "our DFT code", "energy_above_hull_meV_per_atom": 0, "magnetic_order": "antiferromagnetic"}, "run_times": {"this_property": ["Our DFT code, r²SCAN+rVV10 single point with Bader charges (24 atoms, 50 k-points, spin-polarised): 90 s on 16 vCPUs (Intel Xeon)."]}}